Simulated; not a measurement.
{"series": "Vacancies, alone or with a guest, diffusing along the Σ11 (113)[1-10] symmetric tilt boundary of CoSi2 (fluorite)", "what_changes": "the moving element", "about": "These values are gathered from the members' own records, and the series may have further members that aren't given here. A pair of members is compared in the methods that have both. The methods disagree on it if two put it in opposite orders, each by more than any stated margin, and it's otherwise too close to tell if one is within that margin. Signs are counted likewise. A percentage is null where the mean size is within the margin. Agreement between methods doesn't show that they're right.", "quantities": [{"quantity": "migration barrier in the easiest direction, in eV"}, {"quantity": "segregation energy of the lowest state, in eV (negative where it's bound)", "methods_and_checks": [{"for": ["B in place of Si, with one Si vacancy", "C in place of Si, with one Si vacancy", "the Si vacancy", "P in place of Co, with one Co vacancy", "P in place of Si, with one Si vacancy", "S in place of Co, with one Co vacancy", "Cl in place of Co, with one Co vacancy", "Ti in place of Co, with one Co vacancy", "Ni in place of Si, with one Si vacancy", "Ge in place of Co, with one Co vacancy", "Ge in place of Si, with one Si vacancy", "Zr in place of Co, with one Co vacancy", "Nb in place of Co, with one Co vacancy", "Sn in place of Co, with one Co vacancy", "Ta in place of Co, with one Co vacancy", "W in place of Co, with one Co vacancy"], "about": "r²SCAN forms and saddles in the DFT code, from a learned potential's search, with the other methods as single points on those structures, scaled to their own lattices. They're at 0 K, with one defect in a small periodic cell. Each migration barrier counts from the lowest state in its own cell, so a boundary that binds the mover can have a higher one than the crystal and still carry more. A migration barrier leaves out the cost of forming the defect. Antisites weren't sought beside a guest, while one of the host's own defects stands for any small group that was found with that atom less or more. Too few measurements could be compared to pass or fail our migration barriers in conducting compounds. The mean error of r²SCAN was 1.56 eV for 3 loosely measured activation energies of guests in films of TiN (205% of their size, with all of ours too high). Such measurements disagree widely, and a film may have open gaps between its grains. The perfect crystal's energy, from which a segregation energy counts, is corrected to a cell of 324 sites, by r²SCAN's change there, in every method. "}, {"for": ["Mg in place of Co, with one Co vacancy", "Mg in place of Si, with one Si vacancy", "Al in place of Co, with one Co vacancy", "Al in place of Si, with one Si vacancy", "S in place of Si, with one Si vacancy", "Cl in place of Si, with one Si vacancy", "Ti in place of Si, with one Si vacancy", "the Co vacancy", "Ni in place of Co, with one Co vacancy", "Cu in place of Co, with one Co vacancy", "Cu in place of Si, with one Si vacancy", "Zn in place of Co, with one Co vacancy", "Zn in place of Si, with one Si vacancy", "As in place of Si, with one Si vacancy", "Zr in place of Si, with one Si vacancy", "Nb in place of Si, with one Si vacancy", "Mo in place of Co, with one Co vacancy", "Mo in place of Si, with one Si vacancy", "Ru in place of Co, with one Co vacancy", "Ru in place of Si, with one Si vacancy", "Ag in place of Co, with one Co vacancy", "Ag in place of Si, with one Si vacancy", "Sn in place of Si, with one Si vacancy", "Sb in place of Si, with one Si vacancy", "Ta in place of Si, with one Si vacancy", "W in place of Si, with one Si vacancy"], "about": "r²SCAN forms and saddles in the DFT code, from a learned potential's search, with the other methods as single points on those structures, scaled to their own lattices. They're at 0 K, with one defect in a small periodic cell. Each migration barrier counts from the lowest state in its own cell, so a boundary that binds the mover can have a higher one than the crystal and still carry more. A migration barrier leaves out the cost of forming the defect. Antisites weren't sought beside a guest, while one of the host's own defects stands for any small group that was found with that atom less or more. Too few measurements could be compared to pass or fail our migration barriers in conducting compounds. The mean error of r²SCAN was 1.56 eV for 3 loosely measured activation energies of guests in films of TiN (205% of their size, with all of ours too high). Such measurements disagree widely, and a film may have open gaps between its grains. "}, {"for": ["Mn in place of Co, with one Co vacancy", "Mn in place of Si, with one Si vacancy"], "about": "r²SCAN forms and saddles in the DFT code, from a learned potential's search, with the other methods as single points on those structures, scaled to their own lattices. They're at 0 K, with one defect in a small periodic cell. Each migration barrier counts from the lowest state in its own cell, so a boundary that binds the mover can have a higher one than the crystal and still carry more. A migration barrier leaves out the cost of forming the defect. Antisites weren't sought beside a guest, while one of the host's own defects stands for any small group that was found with that atom less or more. Too few measurements could be compared to pass or fail our migration barriers in conducting compounds. The mean error of r²SCAN was 1.56 eV for 3 loosely measured activation energies of guests in films of TiN (205% of their size, with all of ours too high). Such measurements disagree widely, and a film may have open gaps between its grains. "}], "members": [{"member": "B in place of Si, with one Si vacancy", "note": "At the boundary a lone Si vacancy's lowest form has antisites in r²SCAN. Those weren't sought systematically beside the guest, so the pair may be only metastable, and its values don't compare with that vacancy's.", "r²SCAN": -2.3, "PBEsol": -2.3, "RPBE": -1.9}, {"member": "C in place of Si, with one Si vacancy", "note": "At the boundary a lone Si vacancy's lowest form has antisites in r²SCAN. Those weren't sought systematically beside the guest, so the pair may be only metastable, and its values don't compare with that vacancy's.", "r²SCAN": -2.0, "PBEsol": -2.0, "RPBE": -1.66}, {"member": "Mg in place of Co, with one Co vacancy", "note": "In the perfect crystal its lowest form is Mg on Si, Si on Co and an empty site of Co. For Mg in place of Co, with one Co vacancy, at the boundary: its route along [1-10] passes a form with an atom on another element's site, and such routes weren't sought systematically. For Mg in place of Co, with one Co vacancy, in the perfect crystal: its lowest form has an atom on another element's site, and might come apart. Such forms weren't sought systematically, so other cells may have one that was missed. In r²SCAN, at the relaxations' settings, it lies 0.96 eV under the lowest relaxed form with none, from which its barriers would be that much lower. For Mg in place of Co, with one Co vacancy, in the perfect crystal: its route in any direction passes a form with an atom on another element's site, and such routes weren't sought systematically. At the boundary a lone Co vacancy's lowest route passes through antisites in r²SCAN. Those weren't sought systematically beside the guest, so the guest's barrier may be too high, and its values don't compare with that vacancy's.", "r²SCAN": -3.05, "PBEsol": -2.95, "RPBE": -2.67}, {"member": "Mg in place of Si, with one Si vacancy", "note": "At the boundary a lone Si vacancy's lowest form has antisites in r²SCAN. Those weren't sought systematically beside the guest, so the pair may be only metastable, and its values don't compare with that vacancy's.", "r²SCAN": -2.88, "PBEsol": -2.63, "RPBE": -2.46}, {"member": "Al in place of Co, with one Co vacancy", "note": "At the boundary its lowest form is Al on Si and an empty site of Co, which in r²SCAN is 0.05 eV under the lowest listed one with no antisite. In the perfect crystal its lowest form is Al on Si, Si on Co and an empty site of Co, which in r²SCAN is 0.59 eV under the lowest listed one with no antisite. For Al in place of Co, with one Co vacancy, at the boundary: its lowest form has an atom on another element's site, and might come apart. Such forms weren't sought systematically, so other cells may have one that was missed. In r²SCAN, at the relaxations' settings, it lies 0.06 eV under the lowest relaxed form with none, from which its barriers would be that much lower. The relaxed hops of its routes don't pass that form, so its barriers assume equilibrium between the forms, and leaving it may take more. For Al in place of Co, with one Co vacancy, at the boundary: its route along [1-10] passes a form with an atom on another element's site, and such routes weren't sought systematically. For Al in place of Co, with one Co vacancy, at the boundary: its highest hop along [1-10] moves 3 atoms at once, by 6.7 Å in all, in a cell only 8.4 Å wide, so its barrier may depend on that width. For Al in place of Co, with one Co vacancy, in the perfect crystal: its lowest form has an atom on another element's site, and might come apart. Such forms weren't sought systematically, so other cells may have one that was missed. In r²SCAN, at the relaxations' settings, it lies 0.58 eV under the lowest relaxed form with none, from which its barriers would be that much lower. For Al in place of Co, with one Co vacancy, in the perfect crystal: its route in any direction passes a form with an atom on another element's site, and such routes weren't sought systematically. For Al in place of Co, with one Co vacancy, in the perfect crystal: its highest hop in any direction moves 4 atoms at once, by 8.3 Å in all, in a cell only 10.6 Å wide, so its barrier may depend on that width. At the boundary a lone Co vacancy's lowest route passes through antisites in r²SCAN. Those weren't sought systematically beside the guest, so the guest's barrier may be too high, and its values don't compare with that vacancy's.", "r²SCAN": -2.02, "PBEsol": -1.88, "RPBE": -1.79}, {"member": "Al in place of Si, with one Si vacancy", "note": "For Al in place of Si, with one Si vacancy, at the boundary: its highest hop along [1-10] moves 4 atoms at once, by 7.7 Å in all, in a cell only 8.4 Å wide, so its barrier may depend on that width. For Al in place of Si, with one Si vacancy, in the perfect crystal: the final single point at its highest point in any direction is magnetic, which lowers it by 0.07 eV in r²SCAN, and it wasn't relaxed in that state. At the boundary a lone Si vacancy's lowest form has antisites in r²SCAN. Those weren't sought systematically beside the guest, so the pair may be only metastable, and its values don't compare with that vacancy's.", "r²SCAN": -2.4, "PBEsol": -2.42, "RPBE": -1.99}, {"member": "the Si vacancy", "note": "At the boundary its lowest form is Co on Si and an empty site of Co, which in r²SCAN is 0.11 eV under the lowest listed one with no antisite.", "r²SCAN": -1.65, "PBEsol": -1.54, "RPBE": -1.29}, {"member": "P in place of Co, with one Co vacancy", "note": "For P in place of Co, with one Co vacancy, in the perfect crystal: its route in any direction passes a form with an atom on another element's site, and such routes weren't sought systematically. At the boundary a lone Co vacancy's lowest route passes through antisites in r²SCAN. Those weren't sought systematically beside the guest, so the guest's barrier may be too high, and its values don't compare with that vacancy's.", "r²SCAN": -1.94, "PBEsol": -1.69, "RPBE": -1.76}, {"member": "P in place of Si, with one Si vacancy", "note": "At the boundary a lone Si vacancy's lowest form has antisites in r²SCAN. Those weren't sought systematically beside the guest, so the pair may be only metastable, and its values don't compare with that vacancy's.", "r²SCAN": -1.55, "PBEsol": -1.6, "RPBE": -1.31}, {"member": "S in place of Co, with one Co vacancy", "note": "For S in place of Co, with one Co vacancy, in the perfect crystal: its route in any direction passes a form with an atom on another element's site, and such routes weren't sought systematically. At the boundary a lone Co vacancy's lowest route passes through antisites in r²SCAN. Those weren't sought systematically beside the guest, so the guest's barrier may be too high, and its values don't compare with that vacancy's.", "r²SCAN": -2.53, "PBEsol": -2.12, "RPBE": -2.16}, {"member": "S in place of Si, with one Si vacancy", "note": "At the boundary a lone Si vacancy's lowest form has antisites in r²SCAN. Those weren't sought systematically beside the guest, so the pair may be only metastable, and its values don't compare with that vacancy's.", "r²SCAN": -1.52, "PBEsol": -1.62, "RPBE": -1.33}, {"member": "Cl in place of Co, with one Co vacancy", "note": "For Cl in place of Co, with one Co vacancy, at the boundary: its route along [1-10] passes a form with an atom on another element's site, and such routes weren't sought systematically. For Cl in place of Co, with one Co vacancy, in the perfect crystal: its route in any direction passes a form with an atom on another element's site, and such routes weren't sought systematically. At the boundary a lone Co vacancy's lowest route passes through antisites in r²SCAN. Those weren't sought systematically beside the guest, so the guest's barrier may be too high, and its values don't compare with that vacancy's.", "r²SCAN": -2.42, "PBEsol": -2.27, "RPBE": -2.08}, {"member": "Cl in place of Si, with one Si vacancy", "note": "At the boundary a lone Si vacancy's lowest form has antisites in r²SCAN. Those weren't sought systematically beside the guest, so the pair may be only metastable, and its values don't compare with that vacancy's.", "r²SCAN": -2.31, "PBEsol": -2.21, "RPBE": -2.07}, {"member": "Ti in place of Co, with one Co vacancy", "note": "For Ti in place of Co, with one Co vacancy, at the boundary: its route along [1-10] passes a form with an atom on another element's site, and such routes weren't sought systematically. For Ti in place of Co, with one Co vacancy, in the perfect crystal: its route in any direction passes a form with an atom on another element's site, and such routes weren't sought systematically. At the boundary a lone Co vacancy's lowest route passes through antisites in r²SCAN. Those weren't sought systematically beside the guest, so the guest's barrier may be too high, and its values don't compare with that vacancy's.", "r²SCAN": -2.77, "PBEsol": -2.64, "RPBE": -2.48}, {"member": "Ti in place of Si, with one Si vacancy", "note": "At the boundary a lone Si vacancy's lowest form has antisites in r²SCAN. Those weren't sought systematically beside the guest, so the pair may be only metastable, and its values don't compare with that vacancy's.", "r²SCAN": -2.96, "PBEsol": -2.89, "RPBE": -2.46}, {"member": "Mn in place of Co, with one Co vacancy", "note": "For Mn in place of Co, with one Co vacancy, at the boundary: its route along [1-10] passes a form with an atom on another element's site, and such routes weren't sought systematically. At the boundary a lone Co vacancy's lowest route passes through antisites in r²SCAN. Those weren't sought systematically beside the guest, so the guest's barrier may be too high, and its values don't compare with that vacancy's.", "r²SCAN": -2.93, "PBEsol": -2.16, "RPBE": -2.24}, {"member": "Mn in place of Si, with one Si vacancy", "note": "At the boundary a lone Si vacancy's lowest form has antisites in r²SCAN. Those weren't sought systematically beside the guest, so the pair may be only metastable, and its values don't compare with that vacancy's.", "r²SCAN": -3.12, "PBEsol": -2.78, "RPBE": -2.51}, {"member": "the Co vacancy", "r²SCAN": -1.74, "PBEsol": -1.52, "RPBE": -1.5}, {"member": "Ni in place of Co, with one Co vacancy", "note": "For Ni in place of Co, with one Co vacancy, at the boundary: its route along [1-10] passes a form with an atom on another element's site, and such routes weren't sought systematically. At the boundary a lone Co vacancy's lowest route passes through antisites in r²SCAN. Those weren't sought systematically beside the guest, so the guest's barrier may be too high, and its values don't compare with that vacancy's.", "r²SCAN": -1.66, "PBEsol": -1.45, "RPBE": -1.44}, {"member": "Ni in place of Si, with one Si vacancy", "note": "At the boundary a lone Si vacancy's lowest form has antisites in r²SCAN. Those weren't sought systematically beside the guest, so the pair may be only metastable, and its values don't compare with that vacancy's.", "r²SCAN": -2.57, "PBEsol": -2.6, "RPBE": -2.23}, {"member": "Cu in place of Co, with one Co vacancy", "note": "For Cu in place of Co, with one Co vacancy, in the perfect crystal: its route in any direction passes a form with an atom on another element's site, and such routes weren't sought systematically. At the boundary a lone Co vacancy's lowest route passes through antisites in r²SCAN. Those weren't sought systematically beside the guest, so the guest's barrier may be too high, and its values don't compare with that vacancy's.", "r²SCAN": -1.76, "PBEsol": -1.57, "RPBE": -1.59}, {"member": "Cu in place of Si, with one Si vacancy", "note": "For Cu in place of Si, with one Si vacancy, at the boundary: its route along [1-10] passes a form with an atom on another element's site, and such routes weren't sought systematically. For Cu in place of Si, with one Si vacancy, in the perfect crystal: its route in any direction passes a form with an atom on another element's site, and such routes weren't sought systematically. For Cu in place of Si, with one Si vacancy, in the perfect crystal: the final single point at its highest point in any direction is magnetic, which lowers it by 0.06 eV in r²SCAN, and it wasn't relaxed in that state. At the boundary a lone Si vacancy's lowest form has antisites in r²SCAN. Those weren't sought systematically beside the guest, so the pair may be only metastable, and its values don't compare with that vacancy's.", "r²SCAN": -3.02, "PBEsol": -3.01, "RPBE": -2.63}, {"member": "Zn in place of Co, with one Co vacancy", "note": "For Zn in place of Co, with one Co vacancy, in the perfect crystal: its route in any direction passes a form with an atom on another element's site, and such routes weren't sought systematically. At the boundary a lone Co vacancy's lowest route passes through antisites in r²SCAN. Those weren't sought systematically beside the guest, so the guest's barrier may be too high, and its values don't compare with that vacancy's.", "r²SCAN": -2.12, "PBEsol": -1.98, "RPBE": -2.0}, {"member": "Zn in place of Si, with one Si vacancy", "note": "For Zn in place of Si, with one Si vacancy, in the perfect crystal: the final single point at its highest point in any direction is magnetic, which lowers it by 0.06 eV in r²SCAN, and it wasn't relaxed in that state. At the boundary a lone Si vacancy's lowest form has antisites in r²SCAN. Those weren't sought systematically beside the guest, so the pair may be only metastable, and its values don't compare with that vacancy's.", "r²SCAN": -2.79, "PBEsol": -2.73, "RPBE": -2.37}, {"member": "Ge in place of Co, with one Co vacancy", "note": "At the boundary its lowest form is Ge on Si and an empty site of Co, which in r²SCAN is 0.14 eV under the lowest listed one with no antisite. In the perfect crystal its lowest form is Ge on Si, Si on Co and an empty site of Co. For Ge in place of Co, with one Co vacancy, at the boundary: its lowest form has an atom on another element's site, and might come apart. Such forms weren't sought systematically, so other cells may have one that was missed. In r²SCAN, at the relaxations' settings, it lies 0.14 eV under the lowest relaxed form with none, from which its barriers would be that much lower. The relaxed hops of its routes don't pass that form, so its barriers assume equilibrium between the forms, and leaving it may take more. For Ge in place of Co, with one Co vacancy, in the perfect crystal: its lowest form has an atom on another element's site, and might come apart. Such forms weren't sought systematically, so other cells may have one that was missed. In r²SCAN, at the relaxations' settings, it lies 0.16 eV under the lowest relaxed form with none, from which its barriers would be that much lower. For Ge in place of Co, with one Co vacancy, in the perfect crystal: its route in any direction passes a form with an atom on another element's site, and such routes weren't sought systematically. At the boundary a lone Co vacancy's lowest route passes through antisites in r²SCAN. Those weren't sought systematically beside the guest, so the guest's barrier may be too high, and its values don't compare with that vacancy's.", "r²SCAN": -1.62, "PBEsol": -1.44, "RPBE": -1.46}, {"member": "Ge in place of Si, with one Si vacancy", "note": "At the boundary a lone Si vacancy's lowest form has antisites in r²SCAN. Those weren't sought systematically beside the guest, so the pair may be only metastable, and its values don't compare with that vacancy's.", "r²SCAN": -1.88, "PBEsol": -1.9, "RPBE": -1.64}, {"member": "As in place of Si, with one Si vacancy", "note": "At the boundary a lone Si vacancy's lowest form has antisites in r²SCAN. Those weren't sought systematically beside the guest, so the pair may be only metastable, and its values don't compare with that vacancy's.", "r²SCAN": -1.74, "PBEsol": -1.78, "RPBE": -1.55}, {"member": "Zr in place of Co, with one Co vacancy", "note": "At the boundary a lone Co vacancy's lowest route passes through antisites in r²SCAN. Those weren't sought systematically beside the guest, so the guest's barrier may be too high, and its values don't compare with that vacancy's."}, {"member": "Zr in place of Si, with one Si vacancy", "note": "For Zr in place of Si, with one Si vacancy, at the boundary: its highest hop along [1-10] moves 4 atoms at once, by 7.6 Å in all, in a cell only 8.4 Å wide, so its barrier may depend on that width. At the boundary a lone Si vacancy's lowest form has antisites in r²SCAN. Those weren't sought systematically beside the guest, so the pair may be only metastable, and its values don't compare with that vacancy's.", "r²SCAN": -3.45, "PBEsol": -3.29, "RPBE": -3.02}, {"member": "Nb in place of Co, with one Co vacancy", "note": "For Nb in place of Co, with one Co vacancy, at the boundary: its route along [1-10] passes a form with an atom on another element's site, and such routes weren't sought systematically. For Nb in place of Co, with one Co vacancy, in the perfect crystal: its route in any direction passes a form with an atom on another element's site, and such routes weren't sought systematically. At the boundary a lone Co vacancy's lowest route passes through antisites in r²SCAN. Those weren't sought systematically beside the guest, so the guest's barrier may be too high, and its values don't compare with that vacancy's.", "r²SCAN": -3.23, "PBEsol": -3.11, "RPBE": -2.79}, {"member": "Nb in place of Si, with one Si vacancy", "note": "At the boundary a lone Si vacancy's lowest form has antisites in r²SCAN. Those weren't sought systematically beside the guest, so the pair may be only metastable, and its values don't compare with that vacancy's.", "r²SCAN": -3.06, "PBEsol": -3.0, "RPBE": -2.52}, {"member": "Mo in place of Co, with one Co vacancy", "note": "For Mo in place of Co, with one Co vacancy, at the boundary: its route along [1-10] passes a form with an atom on another element's site, and such routes weren't sought systematically. For Mo in place of Co, with one Co vacancy, at the boundary: its highest hop along [1-10] moves 3 atoms at once, by 7.2 Å in all, in a cell only 8.4 Å wide, so its barrier may depend on that width. For Mo in place of Co, with one Co vacancy, in the perfect crystal: its route in any direction passes a form with an atom on another element's site, and such routes weren't sought systematically. At the boundary a lone Co vacancy's lowest route passes through antisites in r²SCAN. Those weren't sought systematically beside the guest, so the guest's barrier may be too high, and its values don't compare with that vacancy's.", "r²SCAN": -3.25, "PBEsol": -2.83, "RPBE": -2.75}, {"member": "Mo in place of Si, with one Si vacancy", "note": "For Mo in place of Si, with one Si vacancy, at the boundary: the final single point at its highest point along [1-10] is magnetic, which lowers it by 0.20 eV in r²SCAN and 0.06 eV in RPBE, and it wasn't relaxed in that state. At the boundary a lone Si vacancy's lowest form has antisites in r²SCAN. Those weren't sought systematically beside the guest, so the pair may be only metastable, and its values don't compare with that vacancy's.", "r²SCAN": -2.4, "PBEsol": -2.43, "RPBE": -1.97}, {"member": "Ru in place of Co, with one Co vacancy", "note": "For Ru in place of Co, with one Co vacancy, at the boundary: its route along [1-10] passes a form with an atom on another element's site, and such routes weren't sought systematically. At the boundary a lone Co vacancy's lowest route passes through antisites in r²SCAN. Those weren't sought systematically beside the guest, so the guest's barrier may be too high, and its values don't compare with that vacancy's.", "r²SCAN": -3.09, "PBEsol": -2.77, "RPBE": -2.59}, {"member": "Ru in place of Si, with one Si vacancy", "note": "For Ru in place of Si, with one Si vacancy, at the boundary: its route along [1-10] passes a form with an atom on another element's site, and such routes weren't sought systematically. For Ru in place of Si, with one Si vacancy, in the perfect crystal: its route in any direction passes a form with an atom on another element's site, and such routes weren't sought systematically. At the boundary a lone Si vacancy's lowest form has antisites in r²SCAN. Those weren't sought systematically beside the guest, so the pair may be only metastable, and its values don't compare with that vacancy's.", "r²SCAN": -2.85, "PBEsol": -2.93, "RPBE": -2.5}, {"member": "Ag in place of Co, with one Co vacancy", "note": "For Ag in place of Co, with one Co vacancy, at the boundary: its route along [1-10] passes a form with an atom on another element's site, and such routes weren't sought systematically. For Ag in place of Co, with one Co vacancy, in the perfect crystal: its route in any direction passes a form with an atom on another element's site, and such routes weren't sought systematically. At the boundary a lone Co vacancy's lowest route passes through antisites in r²SCAN. Those weren't sought systematically beside the guest, so the guest's barrier may be too high, and its values don't compare with that vacancy's.", "r²SCAN": -2.35, "PBEsol": -2.12, "RPBE": -2.12}, {"member": "Ag in place of Si, with one Si vacancy", "note": "At the boundary a lone Si vacancy's lowest form has antisites in r²SCAN. Those weren't sought systematically beside the guest, so the pair may be only metastable, and its values don't compare with that vacancy's.", "r²SCAN": -2.83, "PBEsol": -2.8, "RPBE": -2.43}, {"member": "Sn in place of Co, with one Co vacancy", "note": "At the boundary its lowest form is Sn on Si and an empty site of Co, which in r²SCAN is 0.56 eV under the lowest listed one with no antisite. In the perfect crystal its lowest form is Si on Co, Sn on Si and an empty site of Co, which in r²SCAN is 1.17 eV under the lowest listed one with no antisite. For Sn in place of Co, with one Co vacancy, at the boundary: its lowest form has an atom on another element's site, and might come apart. Such forms weren't sought systematically, so other cells may have one that was missed. In r²SCAN, at the relaxations' settings, it lies 0.54 eV under the lowest relaxed form with none, from which its barriers would be that much lower. The relaxed hops of its routes don't pass that form, so its barriers assume equilibrium between the forms, and leaving it may take more. For Sn in place of Co, with one Co vacancy, at the boundary: its route along [1-10] passes a form with an atom on another element's site, and such routes weren't sought systematically. For Sn in place of Co, with one Co vacancy, in the perfect crystal: its lowest form has an atom on another element's site, and might come apart. Such forms weren't sought systematically, so other cells may have one that was missed. In r²SCAN, at the relaxations' settings, it lies 1.16 eV under the lowest relaxed form with none, from which its barriers would be that much lower. For Sn in place of Co, with one Co vacancy, in the perfect crystal: its route in any direction passes a form with an atom on another element's site, and such routes weren't sought systematically. For Sn in place of Co, with one Co vacancy, in the perfect crystal: its highest hop in any direction moves 4 atoms at once, by 8.3 Å in all, in a cell only 10.6 Å wide, so its barrier may depend on that width. At the boundary a lone Co vacancy's lowest route passes through antisites in r²SCAN. Those weren't sought systematically beside the guest, so the guest's barrier may be too high, and its values don't compare with that vacancy's.", "r²SCAN": -1.97, "PBEsol": -1.78, "RPBE": -1.78}, {"member": "Sn in place of Si, with one Si vacancy", "note": "At the boundary a lone Si vacancy's lowest form has antisites in r²SCAN. Those weren't sought systematically beside the guest, so the pair may be only metastable, and its values don't compare with that vacancy's.", "r²SCAN": -2.63, "PBEsol": -2.48, "RPBE": -2.32}, {"member": "Sb in place of Si, with one Si vacancy", "note": "At the boundary a lone Si vacancy's lowest form has antisites in r²SCAN. Those weren't sought systematically beside the guest, so the pair may be only metastable, and its values don't compare with that vacancy's.", "r²SCAN": -2.46, "PBEsol": -2.34, "RPBE": -2.18}, {"member": "Ta in place of Co, with one Co vacancy", "note": "For Ta in place of Co, with one Co vacancy, at the boundary: its route along [1-10] passes a form with an atom on another element's site, and such routes weren't sought systematically. For Ta in place of Co, with one Co vacancy, in the perfect crystal: its route in any direction passes a form with an atom on another element's site, and such routes weren't sought systematically. At the boundary a lone Co vacancy's lowest route passes through antisites in r²SCAN. Those weren't sought systematically beside the guest, so the guest's barrier may be too high, and its values don't compare with that vacancy's.", "r²SCAN": -3.03, "PBEsol": -2.71, "RPBE": -2.61}, {"member": "Ta in place of Si, with one Si vacancy", "note": "At the boundary a lone Si vacancy's lowest form has antisites in r²SCAN. Those weren't sought systematically beside the guest, so the pair may be only metastable, and its values don't compare with that vacancy's.", "r²SCAN": -3.04, "PBEsol": -3.0, "RPBE": -2.52}, {"member": "W in place of Co, with one Co vacancy", "note": "For W in place of Co, with one Co vacancy, at the boundary: its route along [1-10] passes a form with an atom on another element's site, and such routes weren't sought systematically. For W in place of Co, with one Co vacancy, in the perfect crystal: its route in any direction passes a form with an atom on another element's site, and such routes weren't sought systematically. At the boundary a lone Co vacancy's lowest route passes through antisites in r²SCAN. Those weren't sought systematically beside the guest, so the guest's barrier may be too high, and its values don't compare with that vacancy's.", "r²SCAN": -3.24, "PBEsol": -2.85, "RPBE": -2.77}, {"member": "W in place of Si, with one Si vacancy", "note": "For W in place of Si, with one Si vacancy, in the perfect crystal: its route in any direction passes a form with an atom on another element's site, and such routes weren't sought systematically. At the boundary a lone Si vacancy's lowest form has antisites in r²SCAN. Those weren't sought systematically beside the guest, so the pair may be only metastable, and its values don't compare with that vacancy's.", "r²SCAN": -2.38, "PBEsol": -2.41, "RPBE": -1.94}]}, {"quantity": "migration barrier in the easiest direction less the perfect crystal's, in eV"}, {"quantity": "activation energy of that mover's dilute flux in the easiest direction less the perfect crystal's, in eV (with the segregation energy counted)"}]}